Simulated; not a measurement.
{"material": "R3m InGaZnO₄(11-20) on P-3m1 CaMg₂As₂(0001)", "family": "junctions of semiconductors and insulators", "design": {"substrate": "CaMg2As2", "film": "InGaZnO4", "fit": 1}, "method": "One abrupt interface between two stoichiometric slabs in vacuum, at 0 K, with the film strained to the substrate. Indices are on the axes of each space group's standard setting. Each crystal was relaxed beforehand in r²SCAN+rVV10 in VASP. The learned potential PET-MAD ranked its faces and endings, and with D3 chose the arrangement, and but for magnetic metals and some other magnets set the film's thinning and inner displacements and each slab's far face, which DFT holds as they are. r²SCAN+rVV10 in our DFT code (PAW, 480 eV, dipole correction) relaxed up to 6 Å on each side of the interface, and the same atoms of each slab alone, for up to three pairs of endings. The values are those of the pair with the highest work of separation less the cost of its two cuts, which is the potential's less what the bare slabs gain in DFT. Band edges are those of the unstrained bulk crystals in HSE06, plus any spin–orbit shift from r²SCAN in VASP, lined up by the atoms' potentials in each slab's middle, and followed to the interface along any field there.", "check_against_measurements": {"summary": "The valence offsets were compared with published measurements on 103 pairs, whatever face was measured, and the conduction offsets on 40, many of them derived from measured gaps. They were 0.91 and 0.93 eV off (root mean square). Half of the valence offsets were within 0.38 eV, but 19 missed by over 1 eV, and the worst by 3.9 eV. Sorted afterwards, those with a face that is said to be made neutral by a partly filled plane, or with a warning of a field, did no better than predicting no change, and those with a gap of over 6 eV were about 1.2 eV off. The work and the dipole are unchecked. About a fifth of the library was added after this comparison: most of its magnets, ordered alloys and semimetals, every crystal of over 24 atoms, and those with Pr, Nd or a noble gas.", "properties": {"valence offset": {"bar": "missed, with a mean error in a change of 0.92 eV, against a bar of 0.35 and 1.76 for predicting no change", "least_change_taken_as_resolved": "0.95 eV"}, "conduction offset": {"bar": "missed, with a mean error in a change of 0.70 eV, against a bar of 0.35 and 1.42 for predicting no change", "least_change_taken_as_resolved": "0.95 eV"}}}, "known_limit": "Our DFT code often warns that a k-mesh, which is shifted off Γ, lacks the crystal's symmetry. For 107 bulk crystals with that warning, the HSE06 gaps were within 0.1 eV of VASP's. Its effect on the slabs is untested.", "warnings": ["InGaZnO₄ is a small ordered cell, which stands for a crystal whose mixed atoms are usually disordered. Its gap and band edges may differ from a random one's by a few tenths of an eV.", "Nothing tests how far the two crystals would react in time, or whether this interface could be grown. Other faces, endings or oxygen contents can give very different values."], "substrate": {"formula": "CaMg2As2", "space_group": "P-3m1", "lattice_lengths_A": [4.335, 4.335, 7.099], "face": "(0001)", "cells_in_the_ending": 1, "outer_planes_before_relaxing": "Mg, As at 0.8 Å, Ca at 2.6 Å", "on_the_relaxed_bare_face": "each element's outermost atom lies at a depth of 0.0 Å for Mg, 0.6 Å for As and 2.5 Å for Ca", "hse06_gap_eV": 1.84, "r2scan_rvv10_gap_without_spin_orbit_coupling_eV": 1.64, "spin_orbit_coupling_included": true, "bare_ionisation_energy_eV": 3.96, "bare_electron_affinity_eV": 2.12}, "film": {"formula": "InGaZnO4", "space_group": "R3m", "lattice_lengths_A": [3.31, 3.31, 25.721], "face": "(11-20)", "cells_in_the_ending": 1, "outer_planes_before_relaxing": "InGaZnO₄, InGaZnO₄ at 1.7 Å", "on_the_relaxed_bare_face": "each element's outermost atom lies at a depth of 0.0 Å for O, 0.3 Å for In, 0.3 Å for Ga and 0.4 Å for Zn", "note": "The lattice lengths are the unstrained crystal's, and the bare levels the strained film's.", "hse06_gap_eV": 2.99, "r2scan_rvv10_gap_without_spin_orbit_coupling_eV": 1.71, "spin_orbit_coupling_included": true, "bare_ionisation_energy_eV": 7.17, "bare_electron_affinity_eV": 4.18}, "fit": "2 cells of InGaZnO₄(11-20) on 6 of CaMg₂As₂(0001), with [1-10-1] along [11-20], in 97.7 Å² and 244 atoms; the film is strained by +1.3% and −1.9% in the plane and +0.5% along its normal", "values": {"valence_offset_eV": -2.35, "conduction_offset_eV": -1.2, "work_of_separation_J_per_m2": 1.78, "shortest_distance_across_A": 1.96, "interface_dipole_eV": 0.86, "alignment": "staggered (type II), with the lower conduction edge in InGaZnO₄ and the higher valence edge in CaMg₂As₂"}, "standard_errors": {}, "definitions": {"valence_offset_eV": "The film's valence edge less the substrate's.", "conduction_offset_eV": "The film's conduction edge less the substrate's.", "work_of_separation_J_per_m2": "The energy to part the interface into two relaxed slabs, with the film still strained.", "shortest_distance_across_A": "The shortest distance between an atom of the substrate and one of the film.", "interface_dipole_eV": "How far joining raises the film's levels against the substrate's, from where a common vacuum level puts them."}, "search": ["the learned potential PET-MAD, with D3's dispersion, relaxed 32 placings, and has a work of separation of 1.79 J/m² for this one", "CaMg₂As₂ ends, before relaxing and in one cell of its face, in Mg, As at 0.8 Å, Ca at 2.6 Å", "InGaZnO₄ ends, before relaxing and in one cell of its face, in InGaZnO₄, InGaZnO₄ at 1.7 Å"], "other_endings": [], "bonding": "shortest distance across 1.96 Å (O–Mg, the film's atom first); contacts within 1.17 times their covalent radii and 0.7 Å of both atoms' shortest: O–Mg 8.2 per nm² at 1.96–2.04 Å, Ga–As 2.0 per nm² at 2.58–2.64 Å, Zn–As 1.0 per nm² at 2.59 Å, Zn–Mg 1.0 per nm² at 2.65 Å, In–As 2.0 per nm² at 2.68–2.74 Å", "structure": {"cell_A": [[-8.671, 0.0, 0.0], [2.168, -11.264, 0.0], [0.0, 0.0, 51.2]], "symbols": "Mg As Ca As Mg Mg As Ca As Mg Mg As Ca As Mg Mg As Ca As Mg Mg As Ca As Mg Mg As Ca As Mg Mg As Ca As Mg Mg As Ca As Mg Mg As Ca As Mg Mg As Ca As Mg Mg As Ca As Mg Mg As Ca As Mg Mg As Ca As Mg Mg As Ca As Mg Mg As Ca As Mg Mg As Ca As Mg Mg As Ca As Mg Mg As Ca As Mg Zn In Ga O O O O Zn In Ga O O O O Zn In Ga O O O O Zn In Ga O O O O Zn In Ga O O O O Zn In Ga O O O O Zn In Ga O O O O Zn In Ga O O O O Zn In Ga O O O O Zn In Ga O O O O Zn In Ga O O O O Zn In Ga O O O O Zn In Ga O O O O Zn In Ga O O O O Zn In Ga O O O O Zn In Ga O O O O Zn In Ga O O O O Zn In Ga O O O O Zn In Ga O O O O Zn In Ga O O O O Zn In Ga O O O O Zn In Ga O O O O", "substrate_atoms": 90, "positions_from_the_learned_potential_A": [[-2.17, -6.25, 6.74], [-4.34, -5.0, 7.36], [-4.33, -7.5, 9.2], [-2.17, -6.26, 10.94], [-4.34, -5.01, 11.76], [-2.17, -6.26, 13.66], [-4.34, -5.01, 14.48], [-4.34, -7.51, 16.26], [-2.17, -6.26, 18.04], [-4.34, -5.01, 18.86], [-2.17, -6.26, 20.76], [-4.33, -5.01, 21.57], [-4.3, -7.49, 23.43], [-2.24, -6.37, 25.19], [-3.47, -4.35, 26.36], [-4.34, -2.5, 6.74], [-6.5, -1.25, 7.36], [-6.5, -3.75, 9.2], [-4.34, -2.5, 10.94], [-6.5, -1.25, 11.76], [-4.34, -2.5, 13.66], [-6.5, -1.25, 14.48], [-6.5, -3.75, 16.26], [-4.34, -2.5, 18.04], [-6.5, -1.25, 18.86], [-4.34, -2.5, 20.76], [-6.5, -1.26, 21.59], [-6.5, -3.84, 23.3], [-4.17, -2.23, 25.11], [-6.59, -1.85, 25.82], [-6.51, -6.25, 6.74], [-0.0, -5.0, 7.36], [0.0, -7.5, 9.2], [-6.5, -6.26, 10.94], [-0.0, -5.01, 11.76], [-6.5, -6.26, 13.66], [-0.0, -5.01, 14.48], [-0.0, -7.51, 16.26], [-6.5, -6.26, 18.04], [-0.0, -5.01, 18.86], [-6.5, -6.26, 20.76], [-0.01, -5.01, 21.57], [-0.01, -7.51, 23.38], [-6.35, -6.12, 25.04], [0.01, -5.36, 25.98], [-0.0, -2.5, 6.74], [-2.17, -1.25, 7.36], [-2.16, -3.75, 9.2], [0.0, -2.5, 10.94], [-2.17, -1.25, 11.76], [-0.0, -2.5, 13.66], [-2.17, -1.25, 14.48], [-2.17, -3.75, 16.26], [-0.0, -2.5, 18.04], [-2.17, -1.25, 18.86], [-0.0, -2.5, 20.76], [-2.17, -1.26, 21.56], [-2.2, -3.76, 23.33], [-0.14, -2.81, 25.12], [-1.44, -0.72, 26.05], [-0.0, -10.01, 6.74], [-2.17, -8.76, 7.36], [-2.16, -11.26, 9.2], [0.0, -10.01, 10.94], [-2.17, -8.76, 11.76], [-0.0, -10.01, 13.66], [-2.17, -8.76, 14.48], [-2.17, -11.26, 16.26], [-0.0, -10.01, 18.04], [-2.17, -8.76, 18.86], [-0.0, -10.01, 20.76], [-2.18, -8.75, 21.58], [-2.13, -11.21, 23.34], [0.05, -9.86, 24.99], [-2.18, -9.77, 26.37], [-4.34, -10.01, 6.74], [-6.5, -8.76, 7.36], [-6.5, -11.26, 9.2], [-4.34, -10.01, 10.94], [-6.5, -8.76, 11.76], [-4.34, -10.01, 13.66], [-6.5, -8.76, 14.48], [0.0, 0.0, 16.26], [-4.34, -10.01, 18.04], [-6.5, -8.76, 18.86], [-4.34, -10.01, 20.76], [-6.49, -8.75, 21.58], [2.14, -11.25, 23.25], [-4.58, -10.34, 25.28], [-6.38, -8.6, 25.93], [0.08, -7.95, 44.09], [-4.36, -1.53, 44.19], [-7.19, -0.4, 44.18], [-6.55, -2.15, 44.3], [-0.34, -0.58, 44.41], [-3.29, -11.02, 44.46], [-1.7, -8.5, 44.35], [0.96, -11.01, 42.78], [-2.34, -9.9, 42.78], [-5.65, -8.71, 42.69], [-5.32, -10.57, 42.62], [1.07, -9.02, 42.8], [-4.83, -2.71, 42.46], [-3.14, -0.29, 42.78], [0.44, -8.22, 41.02], [-3.88, -1.46, 41.01], [-7.25, -0.23, 41.0], [-7.01, -2.12, 41.02], [-0.55, -0.6, 41.07], [-3.17, -11.11, 41.05], [-1.44, -8.79, 41.04], [0.96, -11.05, 39.37], [-2.33, -9.93, 39.37], [-5.62, -8.67, 39.37], [-5.28, -10.55, 39.37], [1.13, -9.08, 39.37], [-4.81, -2.63, 39.37], [-3.1, -0.33, 39.37], [0.42, -8.24, 37.71], [-3.95, -1.48, 37.71], [-7.25, -0.22, 37.71], [-6.9, -2.11, 37.71], [-0.5, -0.63, 37.71], [-3.19, -11.07, 37.71], [-1.48, -8.78, 37.71], [0.96, -11.05, 36.04], [-2.33, -9.93, 36.04], [-5.62, -8.67, 36.04], [-5.28, -10.55, 36.04], [1.13, -9.08, 36.04], [-4.81, -2.63, 36.04], [-3.1, -0.33, 36.04], [0.42, -8.24, 34.38], [-3.95, -1.48, 34.38], [-7.25, -0.22, 34.38], [-6.9, -2.11, 34.38], [-0.5, -0.63, 34.38], [-3.19, -11.07, 34.38], [-1.48, -8.78, 34.38], [0.96, -11.05, 32.72], [-2.33, -9.93, 32.72], [-5.62, -8.67, 32.72], [-5.28, -10.55, 32.72], [1.13, -9.08, 32.72], [-4.81, -2.63, 32.72], [-3.1, -0.33, 32.72], [0.4, -8.23, 31.13], [-3.92, -1.48, 31.08], [-7.24, -0.23, 31.06], [-6.93, -2.12, 31.04], [-0.49, -0.62, 31.05], [-3.18, -11.09, 31.06], [-1.5, -8.75, 31.06], [0.94, -11.1, 29.39], [-2.32, -9.91, 29.45], [-5.65, -8.66, 29.41], [-5.24, -10.51, 29.41], [1.07, -9.13, 29.5], [-4.8, -2.69, 29.47], [-3.11, -0.39, 29.36], [0.33, -8.07, 28.04], [-4.13, -1.56, 27.79], [-7.18, -0.05, 27.72], [-6.67, -1.91, 27.79], [-0.45, -0.61, 27.73], [-3.02, -10.96, 27.75], [-1.48, -8.67, 27.85], [-1.01, -2.32, 44.09], [-3.27, -7.17, 44.19], [-6.11, -6.03, 44.18], [-5.47, -7.78, 44.3], [0.75, -6.21, 44.41], [-4.37, -5.39, 44.46], [-2.78, -2.87, 44.35], [-0.12, -5.38, 42.78], [-3.42, -4.27, 42.78], [-6.74, -3.07, 42.69], [-6.4, -4.93, 42.62], [-0.01, -3.38, 42.8], [-3.75, -8.34, 42.46], [-2.05, -5.92, 42.78], [-0.64, -2.59, 41.02], [-2.8, -7.09, 41.01], [-6.16, -5.86, 41.0], [-5.93, -7.76, 41.02], [0.53, -6.23, 41.07], [-4.25, -5.48, 41.05], [-2.52, -3.16, 41.04], [-0.12, -5.42, 39.37], [-3.41, -4.3, 39.37], [-6.71, -3.04, 39.37], [-6.36, -4.92, 39.37], [0.04, -3.45, 39.37], [-3.73, -8.26, 39.37], [-2.02, -5.96, 39.37], [-0.66, -2.61, 37.71], [-2.87, -7.12, 37.71], [-6.16, -5.86, 37.71], [-5.82, -7.74, 37.71], [0.59, -6.26, 37.71], [-4.27, -5.44, 37.71], [-2.56, -3.14, 37.71], [-0.12, -5.42, 36.04], [-3.41, -4.3, 36.04], [-6.71, -3.04, 36.04], [-6.36, -4.92, 36.04], [0.04, -3.45, 36.04], [-3.73, -8.26, 36.04], [-2.02, -5.96, 36.04], [-0.66, -2.61, 34.38], [-2.87, -7.12, 34.38], [-6.16, -5.86, 34.38], [-5.82, -7.74, 34.38], [0.59, -6.26, 34.38], [-4.27, -5.44, 34.38], [-2.56, -3.14, 34.38], [-0.12, -5.42, 32.72], [-3.41, -4.3, 32.72], [-6.71, -3.04, 32.72], [-6.36, -4.92, 32.72], [0.04, -3.45, 32.72], [-3.73, -8.26, 32.72], [-2.02, -5.96, 32.72], [-0.63, -2.59, 31.06], [-2.91, -7.1, 31.06], [-6.18, -5.83, 31.03], [-5.82, -7.72, 31.06], [0.57, -6.25, 31.05], [-4.28, -5.43, 31.05], [-2.52, -3.14, 31.08], [-0.1, -5.35, 29.44], [-3.39, -4.3, 29.45], [-6.69, -3.02, 29.35], [-6.42, -4.94, 29.33], [0.06, -3.37, 29.32], [-3.76, -8.19, 29.31], [-2.0, -5.94, 29.41], [-0.64, -2.67, 27.66], [-2.83, -7.01, 27.73], [-6.19, -5.95, 27.61], [-6.1, -7.86, 27.77], [0.48, -6.13, 27.72], [-4.34, -5.44, 27.76], [-2.56, -3.19, 27.78]], "relaxed_positions_A": [[-2.17, -6.25, 6.74], [-4.34, -5.0, 7.36], [-4.33, -7.5, 9.2], [-2.17, -6.26, 10.94], [-4.34, -5.01, 11.76], [-2.17, -6.26, 13.66], [-4.34, -5.01, 14.48], [-4.34, -7.51, 16.26], [-2.17, -6.26, 18.04], [-4.34, -5.01, 18.86], [-2.17, -6.26, 20.76], [-4.33, -5.01, 21.58], [-4.3, -7.48, 23.43], [-2.24, -6.38, 25.22], [-3.45, -4.35, 26.4], [-4.34, -2.5, 6.74], [-6.5, -1.25, 7.36], [-6.5, -3.75, 9.2], [-4.34, -2.5, 10.94], [-6.5, -1.25, 11.76], [-4.34, -2.5, 13.66], [-6.5, -1.25, 14.48], [-6.5, -3.75, 16.26], [-4.34, -2.5, 18.04], [-6.5, -1.25, 18.86], [-4.34, -2.5, 20.76], [-6.5, -1.26, 21.6], [-6.5, -3.83, 23.3], [-4.14, -2.21, 25.15], [-6.58, -1.85, 25.84], [-6.51, -6.25, 6.74], [-0.0, -5.0, 7.36], [0.0, -7.5, 9.2], [-6.5, -6.26, 10.94], [0.0, -5.01, 11.76], [-6.5, -6.26, 13.66], [0.0, -5.01, 14.48], [0.0, -7.51, 16.26], [-6.5, -6.26, 18.04], [0.0, -5.01, 18.86], [-6.5, -6.26, 20.76], [-0.01, -5.01, 21.58], [-0.0, -7.5, 23.39], [-6.34, -6.11, 25.05], [0.01, -5.37, 26.0], [-0.0, -2.5, 6.74], [-2.17, -1.25, 7.36], [-2.16, -3.75, 9.2], [0.0, -2.5, 10.94], [-2.17, -1.25, 11.76], [0.0, -2.5, 13.66], [-2.17, -1.25, 14.48], [-2.17, -3.75, 16.26], [0.0, -2.5, 18.04], [-2.17, -1.25, 18.86], [0.0, -2.5, 20.76], [-2.17, -1.26, 21.57], [-2.2, -3.77, 23.34], [-0.14, -2.83, 25.14], [-1.49, -0.75, 26.08], [-0.0, -10.01, 6.74], [-2.17, -8.76, 7.36], [-2.16, -11.26, 9.2], [0.0, -10.01, 10.94], [-2.17, -8.76, 11.76], [0.0, -10.01, 13.66], [-2.17, -8.76, 14.48], [-2.17, -11.26, 16.26], [0.0, -10.01, 18.04], [-2.17, -8.76, 18.86], [0.0, -10.01, 20.76], [-2.18, -8.75, 21.59], [-2.12, -11.2, 23.36], [0.07, -9.84, 25.04], [-2.17, -9.77, 26.4], [-4.34, -10.01, 6.74], [-6.5, -8.76, 7.36], [-6.5, -11.26, 9.2], [-4.34, -10.01, 10.94], [-6.5, -8.76, 11.76], [-4.34, -10.01, 13.66], [-6.5, -8.76, 14.48], [0.0, 0.0, 16.26], [-4.34, -10.01, 18.04], [-6.5, -8.76, 18.86], [-4.34, -10.01, 20.76], [-6.49, -8.75, 21.58], [2.14, -11.26, 23.27], [-4.58, -10.35, 25.31], [-6.37, -8.59, 25.95], [0.07, -7.94, 44.11], [-4.36, -1.53, 44.22], [-7.2, -0.39, 44.2], [-6.56, -2.15, 44.33], [-0.34, -0.57, 44.44], [-3.29, -11.02, 44.48], [-1.7, -8.49, 44.38], [0.96, -11.0, 42.8], [-2.34, -9.9, 42.8], [-5.66, -8.7, 42.71], [-5.32, -10.56, 42.65], [1.07, -9.01, 42.83], [-4.83, -2.7, 42.48], [-3.14, -0.28, 42.8], [0.44, -8.22, 41.04], [-3.88, -1.46, 41.03], [-7.25, -0.23, 41.03], [-7.01, -2.12, 41.05], [-0.56, -0.59, 41.09], [-3.17, -11.1, 41.07], [-1.44, -8.78, 41.06], [0.96, -11.05, 39.4], [-2.33, -9.92, 39.4], [-5.63, -8.67, 39.4], [-5.28, -10.55, 39.4], [1.12, -9.07, 39.4], [-4.82, -2.62, 39.4], [-3.11, -0.32, 39.4], [0.42, -8.23, 37.73], [-3.96, -1.48, 37.73], [-7.25, -0.22, 37.73], [-6.91, -2.1, 37.73], [-0.5, -0.62, 37.73], [-3.19, -11.07, 37.73], [-1.48, -8.77, 37.73], [0.96, -11.05, 36.07], [-2.33, -9.92, 36.07], [-5.63, -8.67, 36.07], [-5.28, -10.55, 36.07], [1.12, -9.07, 36.07], [-4.82, -2.62, 36.07], [-3.11, -0.32, 36.07], [0.42, -8.23, 34.41], [-3.96, -1.48, 34.41], [-7.25, -0.22, 34.4], [-6.91, -2.1, 34.41], [-0.5, -0.62, 34.41], [-3.19, -11.07, 34.41], [-1.48, -8.77, 34.41], [0.96, -11.05, 32.74], [-2.33, -9.92, 32.74], [-5.63, -8.67, 32.74], [-5.28, -10.55, 32.74], [1.12, -9.07, 32.74], [-4.82, -2.62, 32.74], [-3.11, -0.32, 32.74], [0.38, -8.22, 31.14], [-3.92, -1.47, 31.1], [-7.25, -0.23, 31.08], [-6.93, -2.11, 31.07], [-0.49, -0.61, 31.08], [-3.18, -11.08, 31.09], [-1.51, -8.75, 31.1], [0.94, -11.1, 29.4], [-2.32, -9.9, 29.47], [-5.65, -8.66, 29.43], [-5.25, -10.51, 29.43], [1.07, -9.12, 29.52], [-4.8, -2.68, 29.5], [-3.11, -0.38, 29.4], [0.34, -8.08, 28.05], [-4.13, -1.56, 27.82], [-7.19, -0.05, 27.73], [-6.67, -1.92, 27.81], [-0.46, -0.62, 27.74], [-3.03, -10.96, 27.79], [-1.47, -8.67, 27.89], [-1.01, -2.31, 44.11], [-3.28, -7.16, 44.22], [-6.11, -6.02, 44.2], [-5.48, -7.78, 44.33], [0.74, -6.2, 44.44], [-4.37, -5.39, 44.48], [-2.78, -2.86, 44.38], [-0.13, -5.37, 42.8], [-3.43, -4.26, 42.8], [-6.74, -3.07, 42.71], [-6.4, -4.93, 42.65], [-0.01, -3.38, 42.83], [-3.75, -8.33, 42.48], [-2.06, -5.91, 42.8], [-0.65, -2.58, 41.04], [-2.8, -7.09, 41.03], [-6.17, -5.86, 41.03], [-5.93, -7.75, 41.05], [0.53, -6.22, 41.09], [-4.26, -5.47, 41.07], [-2.52, -3.15, 41.06], [-0.12, -5.42, 39.4], [-3.42, -4.29, 39.4], [-6.71, -3.03, 39.4], [-6.37, -4.92, 39.4], [0.04, -3.44, 39.4], [-3.73, -8.25, 39.4], [-2.02, -5.95, 39.4], [-0.67, -2.6, 37.73], [-2.87, -7.11, 37.73], [-6.17, -5.85, 37.73], [-5.82, -7.73, 37.73], [0.58, -6.26, 37.73], [-4.27, -5.43, 37.73], [-2.56, -3.14, 37.73], [-0.12, -5.42, 36.07], [-3.42, -4.29, 36.07], [-6.71, -3.03, 36.07], [-6.37, -4.92, 36.07], [0.04, -3.44, 36.07], [-3.73, -8.25, 36.07], [-2.02, -5.95, 36.07], [-0.67, -2.6, 34.41], [-2.87, -7.11, 34.41], [-6.17, -5.85, 34.4], [-5.82, -7.73, 34.41], [0.58, -6.26, 34.41], [-4.27, -5.43, 34.41], [-2.56, -3.14, 34.41], [-0.12, -5.42, 32.74], [-3.42, -4.29, 32.74], [-6.71, -3.03, 32.74], [-6.37, -4.92, 32.74], [0.04, -3.44, 32.74], [-3.73, -8.25, 32.74], [-2.02, -5.95, 32.74], [-0.64, -2.59, 31.08], [-2.9, -7.1, 31.08], [-6.18, -5.83, 31.05], [-5.82, -7.72, 31.09], [0.58, -6.25, 31.08], [-4.28, -5.43, 31.09], [-2.53, -3.14, 31.11], [-0.1, -5.35, 29.46], [-3.39, -4.29, 29.47], [-6.69, -3.02, 29.38], [-6.42, -4.94, 29.37], [0.06, -3.37, 29.35], [-3.76, -8.19, 29.35], [-2.0, -5.94, 29.44], [-0.63, -2.68, 27.69], [-2.82, -7.01, 27.76], [-6.18, -5.95, 27.62], [-6.09, -7.86, 27.79], [0.49, -6.13, 27.74], [-4.33, -5.43, 27.8], [-2.56, -3.19, 27.82]], "largest_force_eV_per_A": 0.042}, "run_times": ["structure search with the learned potential PET-MAD and D3 (244 atoms): 711 s on 16 vCPUs (AMD EPYC).", "r²SCAN+rVV10 potentials and edges of a bulk crystal in our DFT code, 2 runs (5 to 7 atoms): 7 to 8 s each on 16 vCPUs (AMD EPYC).", "HSE06 band edges of a bulk crystal in our DFT code, 2 runs (5 to 7 atoms): 8 to 10 s each on 16 vCPUs (AMD EPYC).", "r²SCAN+rVV10 relaxation of a slab in our DFT code, 3 runs (90 to 244 atoms): 45 to 849 s each on 16 vCPUs (Intel Xeon).", "r²SCAN+rVV10 single point of a slab in our DFT code, 3 runs (90 to 244 atoms): 97 to 1,073 s each on 16 vCPUs (Intel Xeon)."]}